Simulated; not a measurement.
{"series": "Adsorption of the hydrides of C, N, O and F on bare amorphous Al₂O₃", "what_changes": "the element", "about": "These values are gathered from the members' own records, and the series may have further members that aren't given here. A pair of members is compared in the methods that have both. The methods disagree on it if two put it in opposite orders, each by more than any stated margin, and it's otherwise too close to tell if one is within that margin. Signs are counted likewise. A percentage is null where the mean size is within the margin. Agreement between methods doesn't show that they're right.", "quantities": [{"quantity": "adsorption energy, in eV", "methods_and_checks": ["Plane-wave PAW DFT, with one adsorbate in a periodic slab's cell. A learned potential proposed the poses, r²SCAN+rVV10 relaxed the best, and the other functionals took its lowest structure, which they relaxed again on metals and left as it was elsewhere, so another form may be lower in them. Each value is for the lowest structure found in which the adsorbate stays whole, counted from the clean slab and the free adsorbate, and is negative for binding. A member that reacted in every start, or in effect in its lowest structure, is missing. Reactions weren't searched for and no barrier was calculated, so a member with no remark on a lower product may be only metastable too. Members can also differ in their cell, as each one's coverage shows, and unlike surfaces in their slab's thickness and in how fully they're ended."], "members": [{"member": "CH4", "note": "0.9 per nm²; no bond to the surface; its class is unchecked against measurements. ", "r²SCAN+rVV10": -0.28, "rev-vdW-DF2": -0.22, "RPBE-D3": -0.22, "HSE06-D3": -0.28, "ωB97M-V": -0.27}, {"member": "NH3", "note": "0.9 per nm²; N bonded to the surface's Al at 2.00 Å; its class is unchecked against measurements. ", "r²SCAN+rVV10": -1.61, "rev-vdW-DF2": -1.49, "RPBE-D3": -1.41, "HSE06-D3": -1.56, "ωB97M-V": -1.55}, {"member": "H2O", "note": "0.9 per nm²; O bonded to the surface's Al at 1.99 Å, hydrogen-bonded; the search also met a lower product of a reaction, at -2.18 eV in r²SCAN+rVV10; its class is unchecked against measurements. ", "rev-vdW-DF2": -1.19, "RPBE-D3": -1.12, "HSE06-D3": -1.24, "ωB97M-V": -1.31}, {"member": "HF", "note": "0.9 per nm²; F bonded to the surface's Al at 2.06 Å, hydrogen-bonded, reaching below the outermost atoms; the search also met a lower product of a reaction, at -2.64 eV in r²SCAN+rVV10; its class is unchecked against measurements. ", "rev-vdW-DF2": -0.9, "RPBE-D3": -0.79, "HSE06-D3": -0.84, "ωB97M-V": -0.92}]}]}